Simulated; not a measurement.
{"material": "amorphous Mg₄₄Si₃₈Al₁₈ oxide", "family": "silicate, aluminate and oxynitride glasses", "design": {"Al": 18, "Mg": 44, "Sr": 0, "La": 0, "Y": 0, "Sc": 0, "Ta": 0, "Ti": 0, "nitrogen": 0}, "nominal_atomic_percent": {"Mg": 17.81, "Si": 15.38, "Al": 7.29, "O": 59.51}, "method": "One small cell of this glass, which a learned potential quenched from the melt. r²SCAN in the DFT code relaxed the atoms without spin, in a cell whose volume the potential had set, and HSE06 was run on the result. A gap lies between a cell's highest filled and lowest empty levels at Γ, so tail and defect states count. The formation energy is from the elements' crystals and O₂ and N₂ molecules, with no correction. The quench is many orders of magnitude faster than any real melt's, and the glass has no hydrogen or pores, so a deposited film may be denser or lighter. This composition may crystallise or unmix when it is really melted.", "check_against_measurements": "None of these values has been checked against measurements.", "atoms_in_the_cell": {"Al": 6, "Mg": 14, "O": 47, "Si": 12}, "shows_crystalline_order": false, "formation_energy_ev_per_atom": -2.951, "r2scan_gap_ev": 4.168, "hse06_gap_ev": 5.223, "relaxation": {"converged": true, "steps": 4, "energy_change_ev": -0.05, "largest_force_left_ev_per_angstrom": 0.061}, "structure_from_the_learned_potential": {"cubic_cell_side_angstrom": 9.95, "positions_angstrom": {"Al": [[0.428, 8.82, 2.314], [7.052, 1.837, 1.296], [7.197, 9.301, 3.368], [9.141, 0.946, 9.005], [5.784, 6.268, 1.118], [1.837, 7.565, 5.015]], "Mg": [[9.016, 6.855, 3.652], [9.339, 6.032, 6.948], [2.048, 3.313, 4.02], [4.363, 5.539, 4.257], [6.489, 4.183, 6.534], [4.626, 8.889, 4.828], [5.572, 9.327, 7.483], [5.85, 1.898, 8.816], [8.724, 3.656, 8.864], [0.063, 0.171, 4.741], [3.842, 2.691, 1.542], [0.412, 6.111, 0.411], [8.592, 3.153, 4.44], [3.213, 7.715, 2.234]], "O": [[5.377, 5.839, 9.445], [7.994, 2.842, 2.381], [7.074, 7.814, 0.086], [2.217, 6.356, 0.959], [6.708, 2.896, 5.111], [9.311, 4.467, 0.635], [3.476, 4.161, 0.017], [7.134, 5.415, 1.762], [1.842, 8.791, 1.156], [8.257, 4.471, 7.23], [6.187, 0.295, 4.458], [8.916, 9.087, 3.365], [0.416, 0.818, 0.266], [3.453, 5.546, 7.69], [9.352, 6.738, 8.772], [1.327, 6.33, 6.202], [9.12, 4.889, 3.359], [6.027, 8.039, 6.208], [1.201, 0.385, 3.145], [6.411, 1.082, 7.055], [5.462, 9.849, 9.341], [4.392, 5.56, 2.17], [5.038, 7.923, 1.338], [0.502, 2.823, 5.171], [6.014, 5.59, 5.26], [3.464, 7.246, 4.484], [7.834, 1.951, 9.636], [5.239, 3.6, 7.99], [8.396, 6.916, 5.507], [8.482, 1.126, 5.257], [3.014, 4.486, 5.253], [2.088, 1.554, 6.747], [1.384, 9.098, 5.947], [0.95, 7.538, 3.498], [9.429, 7.814, 1.09], [6.669, 7.638, 3.713], [2.298, 3.985, 2.234], [3.721, 9.393, 3.147], [8.683, 9.275, 8.695], [2.222, 9.683, 8.596], [5.528, 2.39, 0.813], [1.376, 4.036, 7.353], [2.885, 1.047, 1.095], [3.342, 2.004, 3.419], [9.706, 2.104, 7.816], [6.821, 0.016, 1.697], [3.878, 9.555, 6.55]], "Si": [[1.851, 0.122, 0.181], [2.359, 5.109, 6.589], [6.789, 7.006, 5.27], [5.998, 8.975, 0.598], [6.902, 1.342, 5.537], [0.855, 2.61, 6.745], [2.78, 0.658, 2.785], [2.4, 9.931, 6.978], [4.442, 4.769, 8.743], [8.377, 4.421, 1.98], [3.026, 5.065, 1.344], [8.652, 7.946, 9.581]]}}, "structure_relaxed_by_dft": {"cubic_cell_side_angstrom": 9.95, "positions_angstrom": {"Al": [[0.42, 8.829, 2.318], [7.053, 1.847, 1.284], [7.189, 9.313, 3.368], [9.137, 0.947, 9.004], [5.788, 6.264, 1.118], [1.844, 7.557, 5.021]], "Mg": [[9.003, 6.851, 3.636], [9.315, 6.049, 6.945], [2.071, 3.301, 4.034], [4.379, 5.535, 4.259], [6.487, 4.188, 6.517], [4.634, 8.882, 4.836], [5.576, 9.312, 7.49], [5.857, 1.905, 8.805], [8.71, 3.67, 8.851], [0.052, 0.18, 4.746], [3.844, 2.67, 1.544], [0.404, 6.109, 0.417], [8.587, 3.152, 4.455], [3.205, 7.712, 2.231]], "O": [[5.38, 5.837, 9.445], [7.995, 2.834, 2.38], [7.08, 7.802, 0.086], [2.214, 6.342, 0.958], [6.701, 2.893, 5.108], [9.308, 4.455, 0.636], [3.487, 4.153, 0.028], [7.134, 5.399, 1.757], [1.821, 8.784, 1.158], [8.252, 4.478, 7.208], [6.184, 0.298, 4.462], [8.906, 9.107, 3.356], [0.414, 0.825, 0.271], [3.453, 5.552, 7.691], [9.341, 6.728, 8.782], [1.323, 6.317, 6.2], [9.117, 4.883, 3.352], [6.027, 8.041, 6.202], [1.199, 0.396, 3.147], [6.412, 1.076, 7.052], [5.479, 9.856, 9.343], [4.388, 5.562, 2.168], [5.039, 7.924, 1.335], [0.508, 2.838, 5.179], [6.032, 5.602, 5.246], [3.471, 7.234, 4.494], [7.829, 1.956, 9.623], [5.248, 3.611, 7.984], [8.393, 6.926, 5.491], [8.479, 1.142, 5.26], [3.023, 4.489, 5.261], [2.082, 1.552, 6.741], [1.399, 9.098, 5.933], [0.944, 7.546, 3.507], [9.415, 7.807, 1.107], [6.672, 7.655, 3.706], [2.315, 3.979, 2.248], [3.7, 9.378, 3.16], [8.687, 9.275, 8.702], [2.216, 9.688, 8.596], [5.536, 2.409, 0.799], [1.37, 4.04, 7.364], [2.887, 1.026, 1.101], [3.363, 1.993, 3.425], [9.704, 2.104, 7.814], [6.821, 0.023, 1.692], [3.879, 9.557, 6.554]], "Si": [[1.847, 0.116, 0.185], [2.359, 5.103, 6.593], [6.791, 7.025, 5.256], [6.015, 8.97, 0.59], [6.897, 1.347, 5.535], [0.854, 2.617, 6.75], [2.779, 0.654, 2.797], [2.403, 9.928, 6.977], [4.438, 4.772, 8.747], [8.382, 4.407, 1.982], [3.029, 5.057, 1.346], [8.659, 7.942, 9.588]]}}, "run_times": ["a learned potential's quench at 7 K/ps in LAMMPS, 4 melts to a run, 4 runs (398 to 400 atoms): 3,929 to 5,054 s each on 4 vCPUs (AMD EPYC).", "a learned potential's quench of 6 small cells in LAMMPS (79 atoms): 212 s on 4 vCPUs (AMD EPYC).", "r²SCAN relaxation, 6 runs (79 atoms): 21 to 43 s each on 16 vCPUs (AMD EPYC, Intel Xeon).", "r²SCAN single point, 6 runs (79 atoms): 6 to 16 s each on 16 vCPUs (AMD EPYC, Intel Xeon).", "HSE06 single point, 6 runs (79 atoms): 13 to 37 s each on 16 vCPUs (AMD EPYC, Intel Xeon)."]}